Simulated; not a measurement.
{"formula": "TaMo10", "space_group": "C2/m", "property": "Bader charges", "method": {"name": "r²SCAN, with Bader's analysis of the density", "program": "our DFT code", "known_error": "In our tests on over 100 crystals, our DFT code's and VASP's mean charges of an element differed by 0.01 e in the median, and by about 0.3 e at most, in perchlorates, where our DFT code's match a calculation with all the electrons."}, "notes": ["Sites are numbered by element in the order of the structure's list, and are given only where an element's atoms differ by 0.05 e or more.", "A Bader charge is not an oxidation state: in a salt it's usually smaller, and in an alloy it also counts how the atoms share the space.", "Our own script averages the atoms' charges, and gives any maximum of the density on a bond between two like atoms of a non-metal or metalloid to those atoms.", "Electrons between the atoms, as in an electride, count as an atom's unless the density has a maximum there.", "The values leave out spin–orbit coupling."], "values": {"mean_charges_e": {"Ta": 0.62, "Mo": -0.06}, "charges_of_unlike_sites_e": {"Mo1": -0.08, "Mo2": -0.07, "Mo3": 0.0, "Mo4": -0.14, "Mo5": -0.02}, "mean_basin_volumes_Å3": {"Ta": 14.8, "Mo": 15.9}}, "structure": {"cell": {"a": 13.049, "b": 4.474, "c": 6.889, "beta": 120.06}, "sites": [["Ta", "2a", 0, 0, 0], ["Mo", "4i", 0.0912, 0, 0.4566], ["Mo", "4i", 0.1829, 0, 0.908], ["Mo", "4i", 0.272, 0, 0.363], ["Mo", "4i", 0.3617, 0, 0.8162], ["Mo", "4i", 0.455, 0, 0.2729]], "relaxed_in": "r²SCAN", "starting_structure": "a guess, made by putting other elements into another crystal's structure, and relaxing or resizing it with learned potentials"}, "ground_state": {"method": "r²SCAN", "program": "our DFT code", "energy_above_hull_meV_per_atom": 4, "magnetic_order": "none"}, "run_times": {"this_property": ["Our DFT code, r²SCAN single point with Bader charges (11 atoms, 560 k-points): 29 s on 16 vCPUs (Intel Xeon)."]}}